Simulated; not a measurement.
{"subject": "Diffusion of S along the Σ11 (113)[1-10] symmetric tilt boundary of Rh (fcc)", "series": ["Solutes and the host's own atoms diffusing along the Σ11 (113)[1-10] symmetric tilt boundary of Rh (fcc), in which the moving element changes", "Diffusion of S along grain boundaries of Rh (fcc), in which the boundary changes", "Diffusion of S along the Σ11 (113)[1-10] symmetric tilt boundary of metals, in which the host changes"], "method": "Plane-wave PAW r²SCAN, at a cutoff of 450 eV, with no spin–orbit coupling, zero-point energy, tunnelling or entropy. The periodic cell has 168 sites and one defect, 8.9 Å from its images. Its size is fixed, as are the atoms at its second boundary, 13.9 Å away. The perfect crystal's cell has 108 sites, and meshes that are about as dense. A learned potential proposed the defect's forms and the hops between them, some of several atoms at once, within about 4.5 Å of the boundary. An optimiser of ours then relaxed on r²SCAN's forces the forms that might be lowest, and the forms and saddles of the lowest routes, aiming at 0.03 eV/Å, on 5 k-points and with a Gaussian smearing of 0.25 eV. Those runs had no spin. It passed by those of the host's hops that the potential, corrected by the case's DFT results, put about 0.3 eV or more under their route's top. For some lesser hop it found only a path that stays under the route's top, and no saddle. Hops in which atoms pass from site to site in a ring round the cell were left out. Each relaxed hop was traced from end to end, in steps that move no atom by more than about 1 Å, so a short one may have no points but its ends and its top. No frequencies were calculated. Each energy is a single point on 24 k-points, with a search for lower electronic states, extrapolated from a smearing of 0.15 eV. There the program solves a few k-points and interpolates to the rest, and the search's trials take a coarser mesh. The other methods are such single points on r²SCAN's deciding structures, on 24 k-points, scaled to their own volume of Rh: PBEsol (360 eV, lengths × 0.9943) and RPBE (360 eV, lengths × 1.0142). Lengths, charges and moments are r²SCAN's. A route is a chain of hops that carries S on without end, at least partly along the named direction, and its migration barrier is its highest point over that defect's lowest form. A guest and its vacancy or extra atom travel together, within about half the cell's width, so routes on which they part are left out. Each activation energy counts from the lowest state in its own cell, so where the boundary binds the mover it can have a higher one than the crystal and still carry more. An activation energy adds the cost of forming that defect from the lowest state of S in the same cell, with the host's atoms taken from or given to the perfect crystal.", "known_errors": "In random cases without a gap, a second search, twice as hard and on another potential, changed the easiest direction's value by 0.03 eV on average (2% of the mean value), and by over 0.1 eV in 4 of 32, and the other direction's by 0.02 eV on average (1% of the mean value), and by over 0.1 eV in 3 of 32. In tests, mostly of metals' grain boundaries, a new search in a cell of about twice the area changed the easiest direction's value by 0.15 eV on average (8% of the mean value), and by over 0.1 eV in 7 of 12, and the other direction's by 0.13 eV on average (6% of the mean value), and by over 0.1 eV in 3 of 11. One ordered boundary or interface at 0 K isn't a real one, which is more disordered and has many routes.", "lab_check": "This sort missed its lab check, of activation energies in metals. Differences between guests in one metal were off by 0.41 eV, or 148% of their measured size. Differences between metals' self-diffusion were off by 0.50 eV, or 54% of their measured size. Most guests' measurements are of the triple product, which includes segregation, and were compared with the route's top over the guest in the perfect crystal. The median of three of our higher-energy boundaries stood for a polycrystal. Each was taken in its easiest direction, though a real polycrystal needs the harder ones too.", "clean_boundary": {"method": "r²SCAN", "crystal": "fcc", "sigma": 11, "disorientation_deg": 50.48, "energy_J_m2": 0.515, "excess_volume_A": 0.12, "work_of_separation_J_m2": 4.86, "roomiest_hole_radius_A": 2.05, "roomiest_hole_radius_in_the_bulk_A": 1.9, "repeat_in_coincidence_cells": 1, "found_by": "A search of 3,020 trials on interatomic potentials, ranked by the learned PET-MAD, varied the grains' slide, the boundary's number of atoms and its repeat, at the crystal's composition. r²SCAN relaxed the lowest candidates, and this is the lowest of those that ended soundly, or the simplest that ties with it."}, "in_the_perfect_crystal": [{"defect": "S on a site", "searched": {"PET-MAD": {"starts": 5, "forms": 1}, "r²SCAN": {"forms": 1}}, "forms": [{"form": "A", "S": {"neighbours_A": {"Rh": [2.33, 2.34, 2.34, 2.34]}, "next_atom_beyond_those_A": 2.76, "Voronoi_volume_A3": 13.6, "from_the_nearest_Rh_site_A": 0.58, "Bader_charge_e": -0.33}, "over_the_lowest_form_eV": {"r²SCAN": 0.0}}], "lowest_form_over_the_lowest_state_of_S_here_eV": {"r²SCAN": 0.0, "PBEsol": 0.0, "RPBE": 0.0}}, {"defect": "S in place of Rh, with one Rh vacancy", "searched": {"PET-MAD": {"starts": 20, "forms": 13, "paths": 156}, "r²SCAN": {"forms": 2, "paths": 8, "further_tops_looked_at": 1}}, "forms": [{"form": "A", "S": {"neighbours_A": {"Rh": [2.31, 2.31, 2.32, 2.32]}, "next_atom_beyond_those_A": 2.85, "Voronoi_volume_A3": 15.9, "from_the_nearest_Rh_site_A": 0.9, "Bader_charge_e": -0.32}, "emptiest_Rh_site_before_it_was_emptied": {"neighbours_A": {"Rh": [2.69, 2.69, 2.69, 2.69, 2.69, 2.69, 2.69, 2.69, 2.69, 2.69, 2.69, 2.69]}, "next_atom_beyond_those_A": 3.8, "Voronoi_volume_A3": 13.7}, "nearest_atom_to_that_site_now_A": 1.79, "S_to_that_A": 1.79, "over_the_lowest_form_eV": {"r²SCAN": 0.0}}, {"form": "B", "S": {"neighbours_A": {"Rh": [2.29, 2.29, 2.42, 2.43]}, "next_atom_beyond_those_A": 2.76, "Voronoi_volume_A3": 14.8, "from_the_nearest_Rh_site_A": 0.54, "Bader_charge_e": -0.34}, "emptiest_Rh_site_before_it_was_emptied": {"neighbours_A": {"Rh": [2.69, 2.69, 2.69, 2.69, 2.69, 2.69, 2.69, 2.69, 2.69, 2.69, 2.69, 2.69]}, "next_atom_beyond_those_A": 3.8, "Voronoi_volume_A3": 13.7}, "nearest_atom_to_that_site_now_A": 2.57, "S_to_that_A": 2.57, "over_the_lowest_form_eV": {"r²SCAN": 0.26}}], "lowest_form_over_the_lowest_state_of_S_here_eV": {"r²SCAN": 1.12, "PBEsol": 1.4, "RPBE": 1.11}, "main_hops": [{"hop": 1, "between_forms": ["B", "A"], "atoms_that_move_A": [["S", 1.7]], "S_at_the_top": {"neighbours_A": {"Rh": [2.27, 2.32, 2.45, 2.57, 2.66, 2.81, 2.86]}, "next_atom_beyond_those_A": 2.94, "Voronoi_volume_A3": 15.0, "Bader_charge_e": -0.35}, "top_over_its_two_ends_eV": {"r²SCAN": [0.01, 0.26]}, "top_over_the_lowest_form_eV": {"r²SCAN": 0.26}}, {"hop": 2, "between_forms": ["B", "A"], "atoms_that_move_A": [["Rh", 2.61]], "Rh_at_the_top": {"neighbours_A": {"S": [2.23], "Rh": [2.47, 2.56, 2.64, 2.64, 2.85]}, "next_atom_beyond_those_A": 3.08, "Voronoi_volume_A3": 17.2, "Bader_charge_e": 0.13}, "top_over_its_two_ends_eV": {"r²SCAN": [0.79, 1.05]}, "top_over_the_lowest_form_eV": {"r²SCAN": 1.05}}], "lowest_route_in_any_direction": {"hops_in_a_repeat": 6, "repeat_A": 2.69, "highest_hop": 2, "migration_barrier_eV": {"r²SCAN": 1.05, "PBEsol": 1.11, "RPBE": 0.96}}}, {"defect": "S as an interstitial, or on a site beside an interstitial Rh atom", "searched": {"PET-MAD": {"starts": 45, "forms": 3, "paths": 24}, "r²SCAN": {"forms": 2, "paths": 1}}, "forms": [{"form": "A", "S": {"neighbours_A": {"Rh": [2.13, 2.13, 2.13, 2.13, 2.13, 2.13]}, "next_atom_beyond_those_A": 3.34, "Voronoi_volume_A3": 9.7, "from_the_nearest_Rh_site_A": 1.9, "Bader_charge_e": -0.2}, "over_the_lowest_form_eV": {"r²SCAN": 0.0}}, {"form": "B", "S": {"neighbours_A": {"Rh": [2.04, 2.04, 2.04, 2.04]}, "next_atom_beyond_those_A": 3.17, "Voronoi_volume_A3": 11.7, "from_the_nearest_Rh_site_A": 1.64, "Bader_charge_e": -0.05}, "over_the_lowest_form_eV": {"r²SCAN": 1.39}}], "lowest_form_over_the_lowest_state_of_S_here_eV": {"r²SCAN": 0.86, "PBEsol": 1.03, "RPBE": 0.73}, "main_hops": [{"hop": 1, "between_forms": ["B", "A"], "atoms_that_move_A": [["S", 1.64]], "S_at_the_top": {"neighbours_A": {"Rh": [2.01, 2.01, 2.02, 2.27]}, "next_atom_beyond_those_A": 2.67, "Voronoi_volume_A3": 10.9, "Bader_charge_e": -0.14}, "top_over_its_two_ends_eV": {"r²SCAN": [0.48, 1.87]}, "top_over_the_lowest_form_eV": {"r²SCAN": 1.87}}], "lowest_route_in_any_direction": {"hops_in_a_repeat": 2, "repeat_A": 2.69, "highest_hop": 1, "migration_barrier_eV": {"r²SCAN": 1.87, "PBEsol": 1.97, "RPBE": 1.74}}}], "at_the_boundary": [{"defect": "S on a site", "searched": {"PET-MAD": {"starts": 20, "forms": 6}, "r²SCAN": {"forms": 2}}, "forms": [{"form": "A", "S": {"height_A": 1.16, "neighbours_A": {"Rh": [2.3, 2.33, 2.34, 2.42, 2.51]}, "next_atom_beyond_those_A": 2.78, "Voronoi_volume_A3": 13.9, "from_the_nearest_Rh_site_A": 0.55, "Bader_charge_e": -0.35}, "over_the_lowest_form_eV": {"r²SCAN": 0.0}}, {"form": "B", "S": {"height_A": 1.13, "neighbours_A": {"Rh": [2.32, 2.33, 2.33, 2.36, 2.57, 2.73, 2.84]}, "next_atom_beyond_those_A": 2.97, "Voronoi_volume_A3": 13.7, "from_the_nearest_Rh_site_A": 0.57, "Bader_charge_e": -0.34}, "over_the_lowest_form_eV": {"r²SCAN": 0.04}}], "lowest_form_over_the_lowest_state_of_S_here_eV": {"r²SCAN": 0.01, "PBEsol": 0.02, "RPBE": 0.08}}, {"defect": "S in place of Rh, with one Rh vacancy", "searched": {"PET-MAD": {"starts": 103, "forms": 89, "paths": 761}, "r²SCAN": {"forms": 12, "paths": 9, "further_tops_looked_at": 17}}, "forms": [{"form": "A", "S": {"height_A": 0.7, "neighbours_A": {"Rh": [2.28, 2.28, 2.28, 2.36, 2.73, 2.73, 2.86]}, "next_atom_beyond_those_A": 3.4, "Voronoi_volume_A3": 15.7, "from_the_nearest_Rh_site_A": 1.48, "Bader_charge_e": -0.33}, "emptiest_Rh_site_before_it_was_emptied": {"height_A": 1.27, "neighbours_A": {"Rh": [2.53, 2.65, 2.65, 2.65, 2.65, 2.66, 2.69, 2.69, 2.74, 2.74, 2.74]}, "next_atom_beyond_those_A": 3.69, "Voronoi_volume_A3": 14.1}, "nearest_atom_to_that_site_now_A": 1.48, "S_to_that_A": 1.48, "over_the_lowest_form_eV": {"r²SCAN": 0.0}}, {"form": "B", "S": {"height_A": 0.47, "neighbours_A": {"Rh": [2.19, 2.21, 2.26, 2.27]}, "next_atom_beyond_those_A": 2.8, "Voronoi_volume_A3": 16.4, "from_the_nearest_Rh_site_A": 1.63, "Bader_charge_e": -0.27}, "emptiest_Rh_site_before_it_was_emptied": {"height_A": 1.27, "neighbours_A": {"Rh": [2.53, 2.65, 2.65, 2.65, 2.65, 2.66, 2.69, 2.69, 2.74, 2.74, 2.74]}, "next_atom_beyond_those_A": 3.69, "Voronoi_volume_A3": 14.1}, "nearest_atom_to_that_site_now_A": 1.64, "S_to_that_A": 1.64, "over_the_lowest_form_eV": {"r²SCAN": 0.41}}, {"form": "C", "S": {"height_A": 1.11, "neighbours_A": {"Rh": [2.29, 2.29, 2.34, 2.35, 2.54, 2.71]}, "next_atom_beyond_those_A": 3.01, "Voronoi_volume_A3": 13.7, "from_the_nearest_Rh_site_A": 0.59, "Bader_charge_e": -0.35}, "emptiest_Rh_site_before_it_was_emptied": {"height_A": 1.27, "neighbours_A": {"Rh": [2.53, 2.65, 2.65, 2.65, 2.65, 2.66, 2.69, 2.69, 2.74, 2.74, 2.74]}, "next_atom_beyond_those_A": 3.69, "Voronoi_volume_A3": 14.1}, "nearest_atom_to_that_site_now_A": 2.35, "S_to_that_A": 3.39, "over_the_lowest_form_eV": {"r²SCAN": 0.69}}, {"form": "D", "S": {"height_A": 0.44, "neighbours_A": {"Rh": [2.23, 2.3, 2.45, 2.5]}, "next_atom_beyond_those_A": 2.82, "Voronoi_volume_A3": 16.3, "from_the_nearest_Rh_site_A": 0.77, "Bader_charge_e": -0.33}, "emptiest_Rh_site_before_it_was_emptied": {"height_A": 2.33, "neighbours_A": {"Rh": [2.65, 2.65, 2.66, 2.69, 2.69, 2.7, 2.7, 2.7, 2.71, 2.71, 2.72, 2.72]}, "next_atom_beyond_those_A": 3.78, "Voronoi_volume_A3": 13.8}, "nearest_atom_to_that_site_now_A": 2.11, "S_to_that_A": 2.11, "over_the_lowest_form_eV": {"r²SCAN": 0.85}}, {"form": "E", "S": {"height_A": 0.12, "neighbours_A": {"Rh": [2.21, 2.25, 2.3, 2.31, 2.36]}, "next_atom_beyond_those_A": 3.01, "Voronoi_volume_A3": 14.5, "from_the_nearest_Rh_site_A": 1.39, "Bader_charge_e": -0.27}, "emptiest_Rh_site_before_it_was_emptied": {"height_A": 1.27, "neighbours_A": {"Rh": [2.53, 2.65, 2.65, 2.65, 2.65, 2.66, 2.69, 2.69, 2.74, 2.74, 2.74]}, "next_atom_beyond_those_A": 3.69, "Voronoi_volume_A3": 14.1}, "nearest_atom_to_that_site_now_A": 1.59, "S_to_that_A": 1.59, "host_atoms_well_off_their_sites": 1, "over_the_lowest_form_eV": {"r²SCAN": 0.97}}], "lowest_form_over_the_lowest_state_of_S_here_eV": {"r²SCAN": 0.73, "PBEsol": 0.98, "RPBE": 0.78}, "main_hops": [{"hop": 1, "between_forms": ["C", "E"], "atoms_that_move_A": [["S", 1.66], ["Rh", 1.26]], "S_at_the_top": {"height_A": 0.61, "neighbours_A": {"Rh": [2.18, 2.19, 2.2, 2.27]}, "next_atom_beyond_those_A": 2.56, "Voronoi_volume_A3": 13.5, "Bader_charge_e": -0.3}, "top_over_its_two_ends_eV": {"r²SCAN": [0.59, 0.31]}, "top_over_the_lowest_form_eV": {"r²SCAN": 1.28}}, {"hop": 2, "between_forms": ["one that isn't listed", "one that isn't listed"], "atoms_that_move_A": [["Rh", 2.66], ["S", 1.2]], "S_at_the_top": {"height_A": 1.65, "neighbours_A": {"Rh": [2.21, 2.31, 2.31, 2.37, 2.38, 2.74, 2.75, 2.8, 2.83]}, "next_atom_beyond_those_A": 3.29, "Voronoi_volume_A3": 12.7, "Bader_charge_e": -0.35}, "top_over_the_lowest_form_eV": {"r²SCAN": 1.5}}, {"hop": 3, "between_forms": ["one that isn't listed", "one that isn't listed"], "atoms_that_move_A": [["Rh", 2.49], ["S", 1.62]], "S_at_the_top": {"height_A": 0.12, "neighbours_A": {"Rh": [2.28, 2.3, 2.32, 2.36, 2.44]}, "next_atom_beyond_those_A": 2.78, "Voronoi_volume_A3": 13.4, "Bader_charge_e": -0.33}, "top_over_the_lowest_form_eV": {"r²SCAN": 1.59}}, {"hop": 4, "between_forms": ["B", "D"], "atoms_that_move_A": [["Rh", 2.67], ["S", 1.49]], "S_at_the_top": {"height_A": 0.57, "neighbours_A": {"Rh": [2.24, 2.29, 2.31, 2.43, 2.43, 2.58, 2.78]}, "next_atom_beyond_those_A": 2.87, "Voronoi_volume_A3": 12.6, "Bader_charge_e": -0.36}, "top_over_its_two_ends_eV": {"r²SCAN": [1.2, 0.75]}, "top_over_the_lowest_form_eV": {"r²SCAN": 1.6}}], "lowest_route_along_[1-10]": {"hops_in_a_repeat": 6, "repeat_A": {"[1-10]": 2.69, "[33-2]": 0.0}, "highest_hop": 1, "migration_barrier_eV": {"r²SCAN": 1.28, "PBEsol": 1.34, "RPBE": 1.13}}, "lowest_route_along_[33-2]": {"hops_in_a_repeat": 6, "repeat_A": {"[1-10]": 1.34, "[33-2]": 4.46}, "highest_hop": 4, "migration_barrier_eV": {"r²SCAN": 1.6, "PBEsol": 1.69, "RPBE": 1.5}}}, {"defect": "S as an interstitial, or on a site beside an interstitial Rh atom", "searched": {"PET-MAD": {"starts": 114, "forms": 23, "paths": 189}, "r²SCAN": {"forms": 3, "paths": 4, "further_tops_looked_at": 1}}, "forms": [{"form": "A", "S": {"height_A": 0.0, "neighbours_A": {"Rh": [2.18, 2.18, 2.21, 2.21, 2.21, 2.21]}, "next_atom_beyond_those_A": 2.65, "Voronoi_volume_A3": 9.9, "from_the_nearest_Rh_site_A": 1.99, "Bader_charge_e": -0.31}, "over_the_lowest_form_eV": {"r²SCAN": 0.0}}, {"form": "B", "S": {"height_A": 0.0, "neighbours_A": {"Rh": [2.09, 2.13, 2.13, 2.13, 2.13]}, "next_atom_beyond_those_A": 3.18, "Voronoi_volume_A3": 11.3, "from_the_nearest_Rh_site_A": 1.62, "Bader_charge_e": -0.17}, "over_the_lowest_form_eV": {"r²SCAN": 1.14}}, {"form": "C", "S": {"height_A": 0.03, "neighbours_A": {"Rh": [2.07, 2.07, 2.13, 2.14, 2.54, 2.6]}, "next_atom_beyond_those_A": 3.3, "Voronoi_volume_A3": 11.7, "from_the_nearest_Rh_site_A": 1.44, "Bader_charge_e": -0.19}, "over_the_lowest_form_eV": {"r²SCAN": 1.53}}], "lowest_form_over_the_lowest_state_of_S_here_eV": {"r²SCAN": 0.0, "PBEsol": 0.0, "RPBE": 0.0}, "main_hops": [{"hop": 1, "between_forms": ["B", "C"], "atoms_that_move_A": [["S", 1.73]], "S_at_the_top": {"height_A": 0.0, "neighbours_A": {"Rh": [2.06, 2.12, 2.12, 2.38, 2.48, 2.48]}, "next_atom_beyond_those_A": 2.9, "Voronoi_volume_A3": 11.5, "Bader_charge_e": -0.28}, "top_over_its_two_ends_eV": {"r²SCAN": [0.67, 0.28]}, "top_over_the_lowest_form_eV": {"r²SCAN": 1.8}}, {"hop": 2, "between_forms": ["A", "C"], "atoms_that_move_A": [["S", 2.03]], "S_at_the_top": {"height_A": 0.76, "neighbours_A": {"Rh": [2.04, 2.04, 2.04, 2.32, 2.63, 2.63]}, "next_atom_beyond_those_A": 3.06, "Voronoi_volume_A3": 11.6, "Bader_charge_e": -0.17}, "top_over_its_two_ends_eV": {"r²SCAN": [2.14, 0.61]}, "top_over_the_lowest_form_eV": {"r²SCAN": 2.14}}], "lowest_route_along_[1-10]": {"hops_in_a_repeat": 2, "repeat_A": {"[1-10]": 2.69, "[33-2]": 0.0}, "highest_hop": 1, "migration_barrier_eV": {"r²SCAN": 1.8, "PBEsol": 2.05, "RPBE": 1.72}}, "lowest_route_along_[33-2]": {"hops_in_a_repeat": 3, "repeat_A": {"[1-10]": 1.34, "[33-2]": 4.46}, "highest_hop": 2, "migration_barrier_eV": {"r²SCAN": 2.14, "PBEsol": 2.39, "RPBE": 2.0}}}], "result": {"in the perfect crystal": {"carried_in_r²SCAN_by": "S in place of Rh, with one Rh vacancy", "activation_energy_eV": {"r²SCAN": 2.17, "PBEsol": 2.5, "RPBE": 2.07}}, "along [1-10]": {"carried_in_r²SCAN_by": "S as an interstitial, or on a site beside an interstitial Rh atom", "activation_energy_eV": {"r²SCAN": 1.8, "PBEsol": 2.05, "RPBE": 1.72}}, "along [33-2]": {"carried_in_r²SCAN_by": "S as an interstitial, or on a site beside an interstitial Rh atom", "activation_energy_eV": {"r²SCAN": 2.14, "PBEsol": 2.39, "RPBE": 2.0}}, "segregation_energy_eV_negative_if_bound": {"r²SCAN": -0.64, "PBEsol": -0.68, "RPBE": -0.63}, "easiest_top_over_the_lowest_state_in_the_perfect_crystal_eV": {"r²SCAN": 1.17, "PBEsol": 1.38, "RPBE": 1.09}, "easiest_direction_less_the_perfect_crystal_eV": {"r²SCAN": -0.37, "PBEsol": -0.45, "RPBE": -0.35}, "agreement": "The methods agree on the sign. In r²SCAN, PBEsol and RPBE the activation energy is lower along the boundary. They span 0.10 eV, or 22% of the largest.", "with_the_segregation_energy_counted": {"about": "That difference plus the segregation energy is the change in the activation energy of the flux of S, while it's dilute and in equilibrium with the perfect crystal. A strongly bound one soon fills its sites, and then gains less.", "easiest_direction_less_the_perfect_crystal_eV": {"r²SCAN": -1.0, "PBEsol": -1.13, "RPBE": -0.99}, "agreement": "The methods agree on the sign. In r²SCAN, PBEsol and RPBE that flux has a lower activation energy along the boundary. They span 0.14 eV, or 12% of the largest."}, "log10_rates": {"about": "The common logarithm of (kT/h) exp(−E/kT), per second, with that activation energy as E. The prefactor is assumed, and entropies and correlation are left out, so it may be off by a few powers of ten.", "at_100_C": {"easiest direction": {"r²SCAN": -11.4, "PBEsol": -14.8, "RPBE": -10.3, "spread": 4.5}, "perfect crystal": {"r²SCAN": -16.4, "PBEsol": -20.9, "RPBE": -15.1, "spread": 5.8}}, "at_400_C": {"easiest direction": {"r²SCAN": -0.3, "PBEsol": -2.2, "RPBE": 0.3, "spread": 2.5}, "perfect crystal": {"r²SCAN": -3.1, "PBEsol": -5.6, "RPBE": -2.4, "spread": 3.2}}}}, "structures": {"of": "S as an interstitial, or on a site beside an interstitial Rh atom, at the boundary, relaxed in r²SCAN", "cell_A": [[9.4061, 4.4566, 0.0], [0.0, 8.9132, 0.0], [0.0, 0.0, 27.7499]], "boundary_at_z_A": 13.87, "symbols": "Rh Rh Rh Rh Rh Rh Rh Rh Rh Rh Rh Rh Rh Rh Rh Rh Rh Rh Rh Rh Rh Rh Rh Rh Rh Rh Rh Rh Rh Rh Rh Rh Rh Rh Rh Rh Rh Rh Rh Rh Rh Rh Rh Rh Rh Rh Rh Rh Rh Rh Rh Rh Rh Rh Rh Rh Rh Rh Rh Rh Rh Rh Rh Rh Rh Rh Rh Rh Rh Rh Rh Rh Rh Rh Rh Rh Rh Rh Rh Rh Rh Rh Rh Rh Rh Rh Rh Rh Rh Rh Rh Rh Rh Rh Rh Rh Rh Rh Rh Rh Rh Rh Rh Rh Rh Rh Rh Rh Rh Rh Rh Rh Rh Rh Rh Rh Rh Rh Rh Rh Rh Rh Rh Rh Rh Rh Rh Rh Rh Rh Rh Rh Rh Rh Rh Rh Rh Rh Rh Rh Rh Rh Rh Rh Rh Rh Rh Rh Rh Rh Rh Rh Rh Rh Rh Rh Rh Rh Rh Rh Rh Rh Rh Rh Rh Rh Rh Rh S", "lowest_form_A": [[1.34, 3.24, 0.0], [2.69, 1.21, 1.27], [2.69, 1.21, 26.48], [2.69, 7.7, 0.0], [4.03, 5.67, 1.27], [4.03, 5.67, 26.48], [4.03, 12.15, 0.0], [5.38, 10.12, 1.27], [5.38, 10.12, 26.48], [5.38, 7.7, 0.0], [6.72, 5.67, 1.27], [6.72, 5.67, 26.48], [6.72, 12.15, 0.0], [8.06, 10.12, 1.27], [8.06, 10.12, 26.48], [8.06, 7.7, 0.0], [9.41, 5.67, 1.27], [9.41, 5.67, 26.48], [9.41, 12.15, 0.0], [10.75, 10.12, 1.27], [10.75, 10.12, 26.48], [2.69, 3.65, 2.32], [1.34, 1.63, 3.5], [1.34, 4.06, 4.63], [2.68, 2.03, 5.77], [1.34, 0.01, 6.91], [1.33, 2.44, 8.04], [2.68, 0.42, 9.2], [2.67, 2.85, 10.31], [1.34, 0.84, 11.52], [1.33, 3.28, 12.6], [2.66, 1.2, 13.87], [1.33, 3.28, 15.15], [1.34, 0.84, 16.23], [2.67, 2.85, 17.44], [2.68, 0.42, 18.55], [1.33, 2.44, 19.7], [1.34, 0.01, 20.84], [2.68, 2.03, 21.98], [1.34, 4.06, 23.12], [1.34, 1.63, 24.26], [2.69, 3.65, 25.43], [4.03, 8.11, 2.32], [2.69, 6.09, 3.5], [2.69, 8.51, 4.63], [4.03, 6.49, 5.78], [2.69, 4.47, 6.92], [2.69, 6.9, 8.06], [4.03, 4.87, 9.2], [4.02, 7.3, 10.35], [2.65, 5.29, 11.5], [2.67, 7.74, 12.58], [3.93, 5.83, 13.87], [2.67, 7.74, 15.16], [2.65, 5.3, 16.25], [4.02, 7.3, 17.4], [4.03, 4.87, 18.54], [2.69, 6.9, 19.69], [2.69, 4.47, 20.83], [4.03, 6.49, 21.98], [2.69, 8.51, 23.12], [2.69, 6.09, 24.25], [4.03, 8.11, 25.43], [5.37, 12.56, 2.32], [4.03, 10.54, 3.5], [4.03, 12.97, 4.63], [5.37, 10.95, 5.77], [4.03, 8.92, 6.91], [4.03, 11.35, 8.05], [5.37, 9.32, 9.19], [5.37, 11.74, 10.3], [4.03, 9.72, 11.5], [3.94, 12.08, 12.55], [5.37, 10.08, 13.87], [3.94, 12.08, 15.2], [4.03, 9.72, 16.25], [5.37, 11.74, 17.45], [5.37, 9.32, 18.56], [4.03, 11.35, 19.7], [4.03, 8.92, 20.84], [5.37, 10.94, 21.98], [4.03, 12.97, 23.12], [4.03, 10.54, 24.25], [5.37, 12.56, 25.43], [6.72, 8.11, 2.32], [5.37, 6.09, 3.5], [5.37, 8.51, 4.63], [6.72, 6.49, 5.78], [5.37, 4.47, 6.92], [5.38, 6.9, 8.06], [6.72, 4.87, 9.2], [6.72, 7.3, 10.35], [5.37, 5.3, 11.46], [5.37, 7.76, 12.58], [6.82, 5.83, 13.87], [5.37, 7.76, 15.17], [5.37, 5.3, 16.28], [6.72, 7.3, 17.4], [6.72, 4.87, 18.54], [5.37, 6.9, 19.69], [5.37, 4.47, 20.83], [6.72, 6.49, 21.97], [5.37, 8.52, 23.12], [5.37, 6.09, 24.25], [6.72, 8.11, 25.43], [8.06, 12.56, 2.32], [6.72, 10.54, 3.5], [6.72, 12.97, 4.63], [8.06, 10.95, 5.77], [6.72, 8.92, 6.91], [6.72, 11.35, 8.05], [8.06, 9.33, 9.2], [8.07, 11.76, 10.31], [6.72, 9.72, 11.5], [6.8, 12.08, 12.55], [8.09, 10.11, 13.87], [6.81, 12.08, 15.2], [6.72, 9.72, 16.25], [8.08, 11.76, 17.44], [8.06, 9.33, 18.55], [6.72, 11.35, 19.7], [6.72, 8.92, 20.84], [8.06, 10.95, 21.98], [6.72, 12.97, 23.12], [6.72, 10.54, 24.25], [8.06, 12.56, 25.43], [9.4, 8.11, 2.32], [8.06, 6.09, 3.5], [8.06, 8.51, 4.63], [9.4, 6.49, 5.77], [8.06, 4.47, 6.92], [8.06, 6.9, 8.06], [9.41, 4.88, 9.2], [9.41, 7.31, 10.34], [8.1, 5.29, 11.5], [8.08, 7.74, 12.58], [9.42, 5.69, 13.87], [8.08, 7.74, 15.16], [8.1, 5.3, 16.25], [9.41, 7.31, 17.41], [9.41, 4.88, 18.55], [8.06, 6.9, 19.69], [8.06, 4.47, 20.83], [9.4, 6.49, 21.98], [8.06, 8.51, 23.12], [8.06, 6.09, 24.25], [9.4, 8.11, 25.43], [10.75, 12.56, 2.32], [9.41, 10.54, 3.5], [9.4, 12.97, 4.63], [10.75, 10.95, 5.77], [9.4, 8.92, 6.91], [9.41, 11.36, 8.04], [10.74, 9.34, 9.2], [10.75, 11.77, 10.34], [9.4, 9.76, 11.52], [9.42, 12.19, 12.6], [10.73, 10.15, 13.87], [9.42, 12.19, 15.15], [9.4, 9.76, 16.23], [10.75, 11.77, 17.41], [10.74, 9.34, 18.55], [9.42, 11.36, 19.71], [9.4, 8.92, 20.84], [10.75, 10.94, 21.98], [9.4, 12.97, 23.12], [9.41, 10.54, 24.26], [10.75, 12.56, 25.43], [5.37, 4.2, 13.88]], "top_of_the_easiest_route_A": [[1.34, 3.24, 0.0], [2.69, 1.21, 1.27], [2.69, 1.21, 26.48], [2.69, 7.7, 0.0], [4.03, 5.67, 1.27], [4.03, 5.67, 26.48], [4.03, 12.15, 0.0], [5.38, 10.12, 1.27], [5.38, 10.12, 26.48], [5.38, 7.7, 0.0], [6.72, 5.67, 1.27], [6.72, 5.67, 26.48], [6.72, 12.15, 0.0], [8.06, 10.12, 1.27], [8.06, 10.12, 26.48], [8.06, 7.7, 0.0], [9.41, 5.67, 1.27], [9.41, 5.67, 26.48], [9.41, 12.15, 0.0], [10.75, 10.12, 1.27], [10.75, 10.12, 26.48], [2.69, 3.65, 2.32], [1.34, 1.63, 3.49], [1.34, 4.06, 4.62], [2.68, 2.04, 5.76], [1.34, 0.01, 6.9], [1.34, 2.45, 8.04], [2.68, 0.42, 9.19], [2.67, 2.85, 10.31], [1.31, 0.89, 11.49], [1.35, 3.29, 12.59], [2.7, 1.22, 13.87], [1.34, 3.29, 15.16], [1.31, 0.9, 16.26], [2.67, 2.85, 17.44], [2.68, 0.42, 18.56], [1.34, 2.45, 19.71], [1.34, 0.02, 20.85], [2.68, 2.04, 21.98], [1.34, 4.06, 23.13], [1.34, 1.63, 24.26], [2.68, 3.65, 25.43], [4.03, 8.11, 2.32], [2.69, 6.09, 3.49], [2.69, 8.51, 4.63], [4.03, 6.49, 5.77], [2.69, 4.47, 6.9], [2.68, 6.9, 8.04], [4.03, 4.87, 9.17], [4.03, 7.28, 10.29], [2.69, 5.26, 11.46], [2.6, 7.81, 12.45], [3.96, 3.09, 12.52], [2.6, 7.81, 15.3], [2.69, 5.26, 16.29], [4.03, 7.28, 17.46], [4.03, 4.86, 18.58], [2.68, 6.9, 19.71], [2.69, 4.47, 20.85], [4.03, 6.49, 21.98], [2.69, 8.52, 23.12], [2.69, 6.09, 24.26], [4.03, 8.11, 25.43], [5.37, 12.56, 2.32], [4.03, 10.55, 3.49], [4.03, 12.97, 4.62], [5.37, 10.95, 5.77], [4.03, 8.93, 6.9], [4.03, 11.35, 8.04], [5.38, 9.33, 9.18], [5.38, 11.74, 10.32], [4.05, 9.7, 11.46], [4.8, 13.83, 13.88], [5.4, 10.12, 13.87], [3.96, 12.0, 15.23], [4.05, 9.7, 16.29], [5.38, 11.74, 17.43], [5.38, 9.33, 18.57], [4.03, 11.35, 19.71], [4.03, 8.93, 20.84], [5.37, 10.95, 21.98], [4.03, 12.97, 23.12], [4.03, 10.55, 24.26], [5.37, 12.56, 25.44], [6.72, 8.11, 2.31], [5.37, 6.09, 3.49], [5.38, 8.51, 4.63], [6.72, 6.49, 5.76], [5.38, 4.47, 6.9], [5.38, 6.9, 8.04], [6.73, 4.87, 9.17], [6.72, 7.31, 10.33], [5.39, 5.27, 11.39], [5.4, 7.69, 12.58], [7.01, 5.82, 13.87], [5.4, 7.69, 15.17], [5.39, 5.27, 16.36], [6.72, 7.31, 17.42], [6.73, 4.87, 18.58], [5.38, 6.9, 19.7], [5.38, 4.47, 20.85], [6.72, 6.49, 21.99], [5.38, 8.52, 23.12], [5.37, 6.09, 24.26], [6.72, 8.11, 25.44], [8.06, 12.56, 2.31], [6.72, 10.54, 3.49], [6.72, 12.97, 4.62], [8.06, 10.95, 5.76], [6.72, 8.93, 6.91], [6.72, 11.36, 8.04], [8.06, 9.34, 9.2], [8.05, 11.77, 10.34], [6.73, 9.75, 11.52], [6.71, 12.18, 12.59], [8.07, 10.17, 13.87], [6.71, 12.18, 15.16], [6.73, 9.75, 16.23], [8.05, 11.77, 17.41], [8.06, 9.34, 18.55], [6.72, 11.36, 19.7], [6.72, 8.93, 20.84], [8.06, 10.95, 21.99], [6.72, 12.97, 23.13], [6.72, 10.55, 24.26], [8.06, 12.56, 25.44], [9.4, 8.11, 2.31], [8.06, 6.09, 3.49], [8.06, 8.52, 4.62], [9.4, 6.49, 5.76], [8.06, 4.47, 6.9], [8.06, 6.91, 8.05], [9.4, 4.89, 9.19], [9.39, 7.34, 10.32], [8.07, 5.3, 11.5], [8.09, 7.76, 12.58], [9.5, 5.69, 13.87], [8.09, 7.76, 15.17], [8.07, 5.3, 16.25], [9.39, 7.34, 17.43], [9.4, 4.88, 18.56], [8.06, 6.91, 19.7], [8.06, 4.47, 20.85], [9.4, 6.49, 21.99], [8.06, 8.52, 23.13], [8.06, 6.09, 24.26], [9.4, 8.11, 25.44], [10.75, 12.56, 2.31], [9.41, 10.55, 3.49], [9.41, 12.97, 4.62], [10.75, 10.95, 5.76], [9.41, 8.93, 6.92], [9.4, 11.36, 8.04], [10.74, 9.34, 9.19], [10.72, 11.77, 10.29], [9.42, 9.77, 11.54], [9.38, 12.21, 12.59], [10.8, 10.14, 13.87], [9.38, 12.21, 15.16], [9.42, 9.77, 16.21], [10.72, 11.77, 17.46], [10.74, 9.34, 18.56], [9.4, 11.36, 19.71], [9.41, 8.93, 20.84], [10.75, 10.95, 21.98], [9.41, 12.97, 23.13], [9.4, 10.55, 24.26], [10.75, 12.56, 25.44], [3.6, 6.59, 13.88]]}, "run_times": ["search for forms and paths on the learned potential PET-MAD, 28 runs (107 to 169 atoms): 2 to 1,666 s each on 8 vCPUs (AMD EPYC, Intel Xeon).", "search for forms and paths on the learned potential PET-MAD, 2 runs (167 to 169 atoms): 3,980 to 4,467 s each on 16 vCPUs (AMD EPYC, Intel Xeon).", "r²SCAN relaxations of forms, paths and saddles in the DFT code, 40 runs (167 to 169 atoms): 101 to 2,926 s each on 16 vCPUs (AMD EPYC, Intel Xeon).", "r²SCAN single point, with a search for lower electronic states, in the DFT code, 6 runs (108 to 168 atoms): 283 to 2,002 s each on 16 vCPUs (AMD EPYC, Intel Xeon).", "PBEsol stresses of the perfect crystal, for its lattice, in the DFT code (1 atoms): 6 s on 16 vCPUs (AMD EPYC).", "PBEsol single point, with a search for lower electronic states, in the DFT code, 10 runs (167 to 169 atoms): 31 to 44 s each on one H100.", "RPBE stresses of the perfect crystal, for its lattice, in the DFT code (1 atoms): 5 s on 16 vCPUs (AMD EPYC).", "RPBE single point, with a search for lower electronic states, in the DFT code, 9 runs (167 to 169 atoms): 33 to 41 s each on one H100.", "r²SCAN single point, with a search for lower electronic states, in the DFT code, 18 runs (107 to 169 atoms): 33 to 94 s each on one H100.", "r²SCAN single point, with a search for lower electronic states, in the DFT code, 2 runs (108 to 168 atoms): 39 to 84 s each on one H200.", "RPBE single point, with a search for lower electronic states, in the DFT code (168 atoms): 39 s on one H200.", "r²SCAN relaxations of forms, paths and saddles in the DFT code, 16 runs (107 to 109 atoms): 236 to 4,610 s each on 8 vCPUs (AMD EPYC, Intel Xeon).", "PBEsol single point, with a search for lower electronic states, in the DFT code, 6 runs (107 to 109 atoms): 139 to 1,728 s each on 8 vCPUs (AMD EPYC, Intel Xeon).", "RPBE single point, with a search for lower electronic states, in the DFT code, 6 runs (107 to 109 atoms): 259 to 1,487 s each on 8 vCPUs (AMD EPYC, Intel Xeon)."]}